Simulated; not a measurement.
{"film": "amorphous In–Ga–Zn oxide (In:Ga:Zn = 4:1:1)", "defect": "an oxygen vacancy", "series": "Oxygen vacancies in amorphous In–Ga–Zn oxide (In:Ga:Zn = 4:1:1), from site to site", "method": "Plane-wave PAW DFT in our DFT code, at the one k-point (¼, ¼, ¼) and at the film's own fixed lattice. r²SCAN found the structures, with the middle of a smooth cutoff at 330 eV in the searches and then at 540 eV. HSE06, DD-PBE0 and HISS are single points at those structures, at 510 eV. DD-PBE0 has 1/ε∞ = 0.257 of exact exchange, by the film's calculated ε∞, and HISS is a double range-separated hybrid. An even number of electrons was relaxed without spin, and then tested for a lower magnetic state in r²SCAN, but in the hybrids only at saddles with a narrow gap. \"HSE06, relaxed\" is no single point, but has each structure converged again in HSE06. At each charge DFT relaxed starting structures about the site, and for a full shell that stayed there a learned potential proposed more. The lowest form at the site was taken, which needn't be the lowest in the cell. Where hops were searched, it then settled, step by step, into any lower minimum that it reaches with its electrons kept, either over less than 0.2 eV or, if that minimum is no hop away, by a way no higher than its lowest hop. Values are for the settled form unless they say otherwise. A vacancy lies at that O site of the perfect film which is left over when all O are matched to those by the least movement, so it can move while trapped electrons stay on some of the same metals. An ionised one often settles at another site, and its main level then includes that move. Annealing, which wasn't done, would let an ionised one find lower sites and the glass close up further about it, and so raise its levels. A hop moves an O or H by over 1.5 Å to another site, or changes what an H is bonded to. It keeps any trapped electrons at every minimum and saddle on its way, and in r²SCAN has a barrier back of at least 0.15 eV. Its barrier is r²SCAN's highest saddle over the start, with no zero-point energy or correction for images. Where it has several, those within 0.1 eV of that one were tested too, and some lower ones, as where its prefactor is large. Its rate adds the waiting time over any of them that lengthens the wait by a quarter or more in some method. An untested one may still be the slowest. A rate is along that one way, and counts no time in any minimum but the start. A hop's end may fall further. A single hop may be undone, so these aren't the activation energies of diffusion. Climbing-image nudged elastic bands (NEBs) ran towards the likeliest neighbouring minima. A saddle was sought at each hump, and any that converged was relaxed down both sides, until saddles, or NEBs with no hump, joined the two ends, or a few rounds had run. The lowest hops found are given, with each sort of end in turn. Rates are from harmonic transition-state theory with quantum modes and no thermal expansion, times Skodje and Truhlar's tunnelling factor for a parabolic barrier. A prefactor is one saddle's rate divided by exp(−barrier/kT), so it includes the zero-point energy, which the barrier leaves out. Every method's rate has r²SCAN's prefactor, in which any other mode within 15 cm⁻¹ of zero counts as 15. The modes are the whole cell's, at the lower cutoff. Structures and charges are r²SCAN's. In, Ga and Zn count as bonded to O within 2.65, 2.35 and 2.5 Å, and to H within 2.45, 2.2 and 2.25. A bond to O is broken or made if it passes that by 0.15 Å on both sides. Coordinates are in Å from the O, the vacant site, the H or the middle of two H.", "film's_making": "The film is modelled by 7 cubic, periodic and stoichiometric cells of 174 atoms, with no surface and no hydrogen of their own. A learned potential cooled each from a melt, at 10 K/ps from 1,900 to 700 K, at no pressure. 1 more of this film's cells was dropped for beginning to crystallise. r²SCAN relaxed the cells to zero pressure, though a cube keeps a shear stress of about 1 GPa, and aged them: it put a vacancy (neutral, and +2) or a proton at each O, or a hydride beside each metal atom, relaxed, undid that and relaxed again, and kept any form that was over 0.04 eV lower with no O–O or metal–metal bond. A wider search can still find lower ones. A sputtered or ALD film isn't made so, and its structure may differ.", "known_errors": "At 34 sites r²SCAN's search was repeated with twice the effort and another seed. Of their 50 lowest barriers, 37 stayed within 0.05 eV. The rest moved by a median of 24%, and three several-fold, mostly as the defect began in another form. At the full cutoff and with opposite finite differences, 12 hops' r²SCAN prefactors moved by 0.08 of a decade (root mean square; 20%), but the harmonic approximation itself wasn't tested. Converged again in cells eight times as large, in r²SCAN at the lower cutoff, 61 barriers moved by 0.10 eV (root mean square; 12% of their mean), and most where the defect rearranges the film widely. Nine more had saddles whose filled level lay over r²SCAN's conduction edge or within 0.3 eV of it, and at least four of those ionised. Even with their electrons kept at the defect, the nine fell by 25% on average (17% in HSE06 at those structures), and two by over 75%. At the same structures, 31 r²SCAN barriers differed in VASP by 0.05 eV (root mean square; 6%). Against the RPA at the same structures, 36 barriers of defects with H were on average 12% lower in r²SCAN, and 7 to 8% in HSE06 and DD-PBE0, while HISS's scattered by 12%. For 24 of bare vacancies, the root mean square difference was 5% in HSE06 and DD-PBE0, 10% in r²SCAN and 14% in HISS. ", "lab_check": "We found no measured barrier or rate that is known to be this defect's, so these values are unchecked. Models of films' anneals and transistors' drift that were built on like calculations have missed their tests against measurements.", "cell": {"atoms": "In48 Ga12 Zn12 O102", "side_Å": 13.16, "film's_density_g/cm³": 6.37}, "site": "cell 1, site 134 (In2Ga2), an O that was chosen at random, apart from its cell's others", "charges": [{"charge": "+2", "start": {"vacant_O_site_in_the_perfect_film,_which_isn't_the_chosen_one": {"its_metals_(and_how_many_O_each_has)": "Ga at 2.06 Å (5 O), In at 2.15 Å (5 O), In at 2.21 Å (6 O), In at 2.38 Å (6 O)", "Bader_charge_e": -1.31, "electron's_potential_energy_over_the_mean_at_O_eV": 0.17}}, "search": "19 relaxations at neighbouring places, 81 NEBs and 68 saddles, after pooling with another search in this cell", "hops": [{"hop": "the vacancy moves", "saddles_on_the_way": 2, "film's_change": {"furthest_move": "O by 1.87 Å", "move_over_0.5_Å": "5 O, 1 Zn and 1 In", "bonds_broken": "6 In–O, 1 Ga–O and 1 Zn–O", "bonds_made": "6 In–O and 1 Ga–O"}, "saddle": {"its_unstable_mode_moves_most": "O", "moving_O's_metals": "In at 2.04 Å (6 O), In at 2.05 Å (5 O), In at 2.22 Å (6 O)", "atoms_within_3.5_Å_of_the_moving_O_xyz": "O 0.00 0.00 0.00; In 1.63 -0.80 -0.93; In -0.57 1.50 1.28; In -1.82 -0.39 -1.21; O -2.42 0.92 0.58; O -0.17 -1.54 -2.31; O 0.71 -2.84 0.19; O 2.11 0.85 -2.09; O -1.54 1.32 -2.34; O 1.14 1.39 2.57; O 3.06 -0.08 0.85; In 0.40 1.90 -2.54; O -2.79 -1.90 0.03; In -1.39 -2.93 1.12; In 2.11 -0.44 2.67", "imaginary_wavenumber_cm⁻¹": 63}, "end": {"metals_about_the_emptied_site": "In4"}, "end_over_the_start_eV": {"r²SCAN": 0.18, "HSE06": 0.23, "DD-PBE0": 0.23, "HISS": 0.23}, "barrier_eV": {"r²SCAN": 0.45, "HSE06": 0.44, "DD-PBE0": 0.43, "HISS": 0.39, "HSE06, relaxed": 0.48}, "barrier's_range_across_methods": {"eV": 0.09, "percent_of_their_mean": 21}, "zero-point_change_eV": 0.01, "rates": {"100 °C": {"prefactor_THz": 2.6, "log10_of_the_rate_per_second": {"r²SCAN": 6.3, "HSE06": 6.5, "DD-PBE0": 6.6, "HISS": 7.2, "HSE06, relaxed": 6.0}, "range_in_decades": 1.2}, "250 °C": {"prefactor_THz": 2.9, "log10_of_the_rate_per_second": {"r²SCAN": 8.1, "HSE06": 8.3, "DD-PBE0": 8.3, "HISS": 8.7, "HSE06, relaxed": 7.9}, "range_in_decades": 0.9}, "400 °C": {"prefactor_THz": 3.1, "log10_of_the_rate_per_second": {"r²SCAN": 9.1, "HSE06": 9.2, "DD-PBE0": 9.2, "HISS": 9.6, "HSE06, relaxed": 8.9}, "range_in_decades": 0.7}}, "notes": ["At the end, relaxing in HSE06 led to another structure, with a move of 0.7 Å, so that has no value."]}, {"hop": "the vacancy moves", "saddles_on_the_way": 1, "at_the_highest": "a rearrangement on the way", "film's_change": {"furthest_move": "O by 1.86 Å", "move_over_0.5_Å": "2 O and 2 In", "bonds_broken": "6 In–O and 1 Ga–O", "bonds_made": "6 In–O and 1 Ga–O"}, "saddle": {"its_unstable_mode_moves_most": "O", "moving_O's_metals": "In at 2.08 Å (6 O), In at 2.21 Å (6 O), In at 2.42 Å (6 O)", "atoms_within_3.5_Å_of_the_moving_O_xyz": "O 0.00 0.00 0.00; In -1.81 -0.80 0.65; In 1.21 1.34 -1.27; In 0.06 -1.38 -1.98; O 2.13 -0.57 -1.50; O 2.07 -0.80 1.81; O -0.49 2.67 -1.05; In 1.62 1.30 2.05; O -1.66 -2.28 -0.88; Ga 2.70 -1.24 0.10; O -0.44 0.57 -2.91; O -0.78 -2.37 1.78; O -3.00 0.48 -0.51; Zn 0.38 -1.31 2.78; O 2.79 1.75 0.28; O -0.25 0.55 3.30; In -2.16 1.53 -2.13", "imaginary_wavenumber_cm⁻¹": 93}, "end": {"metals_about_the_emptied_site": "In2Ga"}, "end_over_the_start_eV": {"r²SCAN": -0.09, "HSE06": -0.08, "DD-PBE0": -0.1, "HISS": -0.21, "HSE06, relaxed": -0.05}, "barrier_eV": {"r²SCAN": 0.52, "HSE06": 0.5, "DD-PBE0": 0.49, "HISS": 0.4, "HSE06, relaxed": 0.54}, "barrier's_range_across_methods": {"eV": 0.14, "percent_of_their_mean": 28}, "zero-point_change_eV": 0.02, "rates": {"100 °C": {"prefactor_THz": 0.23, "log10_of_the_rate_per_second": {"r²SCAN": 4.3, "HSE06": 4.6, "DD-PBE0": 4.7, "HISS": 5.9, "HSE06, relaxed": 4.1}, "range_in_decades": 1.9}, "250 °C": {"prefactor_THz": 0.25, "log10_of_the_rate_per_second": {"r²SCAN": 6.4, "HSE06": 6.6, "DD-PBE0": 6.7, "HISS": 7.5, "HSE06, relaxed": 6.2}, "range_in_decades": 1.3}, "400 °C": {"prefactor_THz": 0.27, "log10_of_the_rate_per_second": {"r²SCAN": 7.5, "HSE06": 7.7, "DD-PBE0": 7.8, "HISS": 8.4, "HSE06, relaxed": 7.4}, "range_in_decades": 1.0}}}, {"hop": "the vacancy moves", "saddles_on_the_way": 4, "film's_change": {"furthest_move": "O by 2.11 Å", "move_over_0.5_Å": "11 O, 1 Zn and 2 In", "bonds_broken": "8 In–O and 2 Zn–O", "bonds_made": "4 In–O, 2 Ga–O and 1 Zn–O"}, "saddle": {"its_unstable_mode_moves_most": "O", "moving_O's_metals": "In at 1.99 Å (6 O), In at 2.00 Å (6 O)", "atoms_within_3.5_Å_of_the_moving_O_xyz": "O 0.00 0.00 0.00; In -1.82 -0.03 0.81; In 1.46 1.36 -0.04; O 2.24 -0.75 -0.88; Zn 1.06 -0.36 -2.37; Zn 1.34 -2.26 -0.06; O 0.53 1.59 -2.29; O -1.67 -2.04 1.43; O -2.71 -1.00 -0.89; Ga -1.16 2.22 -1.84; O -1.49 1.57 2.25; O -2.34 2.21 -0.40; O 1.73 1.98 2.03; Zn 0.30 1.13 3.15; O -0.05 -3.23 -0.97; O 0.42 3.43 0.20", "imaginary_wavenumber_cm⁻¹": 115}, "end": {"metals_about_the_emptied_site": "In2Zn"}, "end_over_the_start_eV": {"r²SCAN": -0.43, "HSE06": -0.51, "DD-PBE0": -0.51, "HISS": -0.54, "HSE06, relaxed": -0.48}, "barrier_eV": {"r²SCAN": 0.6, "HSE06": 0.51, "DD-PBE0": 0.51, "HISS": 0.44, "HSE06, relaxed": 0.54}, "barrier's_range_across_methods": {"eV": 0.16, "percent_of_their_mean": 30}, "zero-point_change_eV": 0.01, "rates": {"100 °C": {"prefactor_THz": 0.51, "log10_of_the_rate_per_second": {"r²SCAN": 3.6, "HSE06": 4.8, "DD-PBE0": 4.8, "HISS": 5.7, "HSE06, relaxed": 4.5}, "range_in_decades": 2.1}, "250 °C": {"prefactor_THz": 0.54, "log10_of_the_rate_per_second": {"r²SCAN": 6.0, "HSE06": 6.8, "DD-PBE0": 6.8, "HISS": 7.5, "HSE06, relaxed": 6.6}, "range_in_decades": 1.5}, "400 °C": {"prefactor_THz": 0.55, "log10_of_the_rate_per_second": {"r²SCAN": 7.3, "HSE06": 7.9, "DD-PBE0": 7.9, "HISS": 8.4, "HSE06, relaxed": 7.7}, "range_in_decades": 1.2}}}, {"hop": "the vacancy moves", "saddles_on_the_way": 2, "film's_change": {"furthest_move": "O by 3.40 Å", "move_over_0.5_Å": "14 O, 6 In and 1 Zn", "bonds_broken": "10 In–O, 1 Ga–O and 1 Zn–O", "bonds_made": "6 In–O and 2 Ga–O"}, "saddle": {"its_unstable_mode_moves_most": "O", "moving_O's_metals": "Ga at 1.93 Å (5 O), In at 2.08 Å (5 O), In at 2.20 Å (6 O)", "atoms_within_3.5_Å_of_the_moving_O_xyz": "O 0.00 0.00 0.00; Ga -0.48 -0.09 1.87; In 0.73 1.92 -0.35; In -0.20 -2.11 -0.61; O -1.58 -1.47 1.09; O -0.38 1.93 1.65; O 1.17 -0.95 2.22; O 1.01 1.11 -2.24; O -1.67 -1.21 -1.82; In -2.74 -0.20 -0.31; O 2.33 1.91 1.03; O 1.84 -2.14 -1.58; In 3.07 -0.04 1.11; In -0.72 -0.03 -3.29", "imaginary_wavenumber_cm⁻¹": 101}, "end": {"metals_about_the_emptied_site": "In2Ga"}, "end_over_the_start_eV": {"r²SCAN": -0.47, "HSE06": -0.73, "DD-PBE0": -0.75, "HISS": -1.08}, "barrier_eV": {"r²SCAN": 0.66, "HSE06": 0.46, "DD-PBE0": 0.45, "HISS": 0.23, "HSE06, relaxed": 0.5}, "barrier's_range_across_methods": {"eV": 0.44, "percent_of_their_mean": 95}, "zero-point_change_eV": 0.08, "other_saddles_that_slow_it": [{"over_r²SCAN's_highest_eV": {"r²SCAN": -0.11, "HSE06": 0.02, "DD-PBE0": 0.03, "HISS": 0.17}, "imaginary_wavenumber_cm⁻¹": 32, "zero-point_change_eV": 0.03, "prefactor_THz": {"100 °C": 0.49, "250 °C": 0.59, "400 °C": 0.65}}], "rates": {"100 °C": {"prefactor_THz": 0.011, "log10_of_the_rate_per_second": {"r²SCAN": 1.1, "HSE06": 3.8, "DD-PBE0": 3.9, "HISS": 6.2, "HSE06, relaxed": 3.3}, "range_in_decades": 5.1}, "250 °C": {"prefactor_THz": 0.015, "log10_of_the_rate_per_second": {"r²SCAN": 3.8, "HSE06": 5.7, "DD-PBE0": 5.8, "HISS": 7.7, "HSE06, relaxed": 5.4}, "range_in_decades": 3.9}, "400 °C": {"prefactor_THz": 0.018, "log10_of_the_rate_per_second": {"r²SCAN": 5.3, "HSE06": 6.8, "DD-PBE0": 6.9, "HISS": 8.4, "HSE06, relaxed": 6.5}, "range_in_decades": 3.1}}, "notes": ["At the end, relaxing in HSE06 led to another structure, with a move of 0.9 Å, so that has no value.", "Its rates count the other saddle given too, while the barrier and the prefactor beside them are those of r²SCAN's highest alone. A height over it is from single points at both saddles, as the search left them, with spin tested only at a narrow gap. Relaxed HSE06 takes HSE06's."]}]}, {"charge": "0", "start": {"vacant_O_site_in_the_perfect_film": {"its_metals_(and_how_many_O_each_has)": "Ga at 1.86 Å (5 O), Ga at 1.89 Å (5 O), In at 2.23 Å (6 O), In at 2.29 Å (6 O)", "Bader_charge_e": -1.32, "electron's_potential_energy_over_the_mean_at_O_eV": -0.57}, "trapped_electrons": {"of_the_highest_filled_level": "Ga with 3 O has 20% (and gains 0.71 e), Ga with 4 O has 12% (and gains 0.41 e)", "closest_of_those_metals": "Ga–Ga at 2.80 Å, against 3.31 in the perfect film"}}, "search": "13 relaxations at neighbouring places, 7 NEBs and 12 saddles", "ionising": "It can give electrons to the conduction band. In r²SCAN the lowest such way found has its top 0.36 eV over the start. That is only an upper bound, and has no rate, since the band lies well over its true edge at this k-point.", "hops": "None with a converged saddle and its electrons trapped all the way was found within about 3.5 eV, which doesn't show that there is none."}], "note_on_the_runs": "A run of rough relaxations has up to four, with the time of all and the steps of the longest.", "run_times": ["rough r²SCAN relaxations of a search, in our DFT code, 7 runs (173 atoms): 54 to 501 s each on 8 vCPUs (AMD EPYC).", "rough r²SCAN bands, with their saddles and descents, in our DFT code, 88 runs (173 atoms): 90 to 3,122 s each on 8 vCPUs (AMD EPYC, Intel Xeon).", "rough r²SCAN relaxations of a search, in our DFT code, 3 runs (173 atoms): 524 to 1,375 s each on 4 vCPUs (AMD EPYC, Intel Xeon).", "a rough r²SCAN saddle and its descents, in our DFT code, 5 runs (173 atoms): 226 to 409 s each on 4 vCPUs (AMD EPYC, AMD EPYC 9755, Intel Xeon).", "r²SCAN saddle search and single point, in our DFT code, 5 runs (173 atoms): 466 to 743 s each on 8 vCPUs (AMD EPYC, Intel Xeon).", "single points in HSE06, DD-PBE0, HISS, with the search for lower states, in our DFT code, 7 runs (173 atoms): 39 to 48 s each on one H100.", "HSE06 saddle search and single point, in our DFT code, 4 runs (173 atoms): 36 to 47 s each on one H100.", "r²SCAN relaxation and single point, in our DFT code, 4 runs (173 atoms): 249 to 965 s each on 8 vCPUs (AMD EPYC, Intel Xeon).", "HSE06 relaxation and single point, in our DFT code, 3 runs (173 atoms): 25 to 29 s each on one H100.", "the whole cell's rough r²SCAN force constants, by finite differences, in our DFT code, 6 runs (173 atoms): 186 to 219 s each on one H100.", "single points in HSE06, DD-PBE0, HISS, with the search for lower states, in our DFT code (173 atoms): 52 s on one H200.", "HSE06 relaxation and single point, in our DFT code (173 atoms): 29 s on one H200.", "single points in r²SCAN, HSE06, DD-PBE0, HISS, with the search for lower states, in our DFT code, 2 runs (173 atoms): 46 to 50 s each on one H100."]}